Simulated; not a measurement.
{"formula": "Cs4CuP2Cl12", "space_group": "C2/m", "property": "orbital make-up of the electronic states", "method": {"name": "r²SCAN+rVV10, with Löwdin's projections of the states", "program": "our DFT code", "known_error": "In our tests on 61 crystals, our DFT code and VASP agreed within 0.05 eV on a centre and 1 point on a share nine times in ten, but another choice of orbitals often changes a share by 10 to 60% of itself, and typically moves a centre by 0.1 eV, or by 0.3 for an early metal's d and 0.7 for a metal's p."}, "notes": ["Our DFT code projects the states on free atoms' orbitals, made orthogonal by Löwdin's method, and our own script averages over energy, so counts and shares are approximate.", "A shell's centre is the mean energy of the middle 80% of its filled states, over all its element's atoms, and its marks are the means around their 10% and 90% points. Its count includes its share of the bonds, so a formally empty shell has one too.", "Energies are from the valence-band top, and states are counted down to −12 eV, or −17 for Cs 5p, P 3p and Cl 3p. A shell may have gaps between its marks, so its centre is a mean and needn't be a level. Weight in a distant band can pull a mark far out, and the centre too.", "The shares of the highest filled and the lowest empty state are means over any states that are degenerate with them. Those within 0.3 eV can differ, since a flatter band nearby can outweigh that state.", "The rest of the states lies in shells that aren't named, such as most elements' outer s, or in no orbital, as between the atoms. Most metals' empty p shells aren't projected on, so their neighbours' counts and shares take in part of that weight.", "The empty d shell of Cs isn't projected on, so the other atoms' shares take in part of that weight.", "These states are calculated without spin–orbit coupling, which would split Cs 5p.", "The remaining notes are on the crystal's structure and ground state.", "Without a U, the gap in r²SCAN+rVV10 of a compound with moments on an open d shell can be several times too narrow.", "r²SCAN+rVV10 can choose the wrong magnetic order, or give one to a crystal that really has none."], "structure": {"cell": {"a": 12.654, "b": 7.167, "c": 12.687, "beta": 111.59}, "sites": [["Cs", "4i", 0.1279, 0, 0.3642], ["Cs", "4i", 0.3791, 0, 0.1175], ["Cu", "2a", 0, 0, 0], ["P", "4i", 0.235, 0, 0.7319], ["Cl", "4i", 0.1342, 0, 0.8552], ["Cl", "4i", 0.3606, 0, 0.6217], ["Cl", "8j", 0.115, 0.2255, 0.1121], ["Cl", "8j", 0.1339, 0.2216, 0.6321]], "relaxed_in": "r²SCAN+rVV10", "starting_structure": "a guess, made by putting other elements into another crystal's structure, and relaxing or resizing it with learned potentials"}, "values": {"filled_shells": {"Cs 5p": {"electrons_per_atom": 6.0, "centre_eV": -7.06, "lower_mark_eV": -7.3, "upper_mark_eV": -6.5}, "Cu 3d": {"electrons_per_atom": 9.4, "centre_eV": -2.21, "lower_mark_eV": -3.9, "upper_mark_eV": -0.9}, "P 3p": {"electrons_per_atom": 2.3, "centre_eV": null, "lower_mark_eV": null, "upper_mark_eV": -2.4}, "Cl 3p": {"electrons_per_atom": 5.5, "centre_eV": -2.71, "lower_mark_eV": -5.4, "upper_mark_eV": -1.2}}, "shares_within_0.3_eV_of_the_valence_band_top_percent": {"Cl 3p": 65, "Cu 3d": 20, "P 3p": 3, "the rest": 12}, "shares_within_0.3_eV_of_the_conduction_band_bottom_percent": {"Cu 3d": 45, "Cl 3p": 45, "P 3p": 3, "the rest": 7}, "shares_of_the_highest_filled_state_percent": {"Cl 3p": 67, "Cu 3d": 17, "P 3p": 2, "the rest": 14}, "shares_of_the_lowest_empty_state_percent": {"Cu 3d": 45, "Cl 3p": 43, "P 3p": 5, "the rest": 7}}, "ground_state": {"method": "r²SCAN+rVV10", "program": "our DFT code", "energy_above_hull_meV_per_atom": 0, "magnetic_order": "antiferromagnetic"}, "notes_on_the_results": {"notes": ["Part of P 3p lies far down, among the s bands, which pull its lower mark down to −14.5 eV, and can pull its centre too, which comes out at −5.97 eV, so neither is given as a value.", "The highest energy at which Cs 5p holds most of the states is −6.81 eV, and the next band begins 0.80 eV above that."]}, "run_times": {"this_property": ["Our DFT code, r²SCAN+rVV10 single point with density of states (38 atoms, 36 k-points, 200-point k-mesh for the density of states, spin-polarised): 5.8 min on 16 vCPUs (Intel Xeon)."]}}